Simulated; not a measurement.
{"material": "P-3m1 Pr₂O₂Se(0001) on Cmcm Al₂TiO₅(010)", "family": "junctions of semiconductors and insulators", "design": {"substrate": "Al2TiO5", "film": "Pr2O2Se", "fit": 1}, "method": "One abrupt interface between two stoichiometric slabs in vacuum, at 0 K, with the film strained to the substrate. Indices are on the axes of each space group's standard setting. Each crystal was relaxed beforehand in r²SCAN+rVV10 in VASP. The learned potential PET-MAD ranked its faces and endings, and with D3 chose the arrangement, and but for magnetic metals and some other magnets set the film's thinning and inner displacements and each slab's far face, which DFT holds as they are. r²SCAN+rVV10 in our DFT code (PAW, 480 eV, dipole correction) relaxed up to 6 Å on each side of the interface, and the same atoms of each slab alone, for up to three pairs of endings. The values are those of the pair with the highest work of separation less the cost of its two cuts, which is the potential's less what the bare slabs gain in DFT. Band edges are those of the unstrained bulk crystals in HSE06, plus any spin–orbit shift from r²SCAN in VASP, lined up by the atoms' potentials in each slab's middle, and followed to the interface along any field there.", "check_against_measurements": {"summary": "The valence offsets were compared with published measurements on 103 pairs, whatever face was measured, and the conduction offsets on 40, many of them derived from measured gaps. They were 0.91 and 0.93 eV off (root mean square). Half of the valence offsets were within 0.38 eV, but 19 missed by over 1 eV, and the worst by 3.9 eV. Sorted afterwards, those with a face that is said to be made neutral by a partly filled plane, or with a warning of a field, did no better than predicting no change, and those with a gap of over 6 eV were about 1.2 eV off. The work and the dipole are unchecked. About a fifth of the library was added after this comparison: most of its magnets, ordered alloys and semimetals, every crystal of over 24 atoms, and those with Pr, Nd or a noble gas.", "properties": {"valence offset": {"bar": "missed, with a mean error in a change of 0.92 eV, against a bar of 0.35 and 1.76 for predicting no change", "least_change_taken_as_resolved": "0.95 eV"}, "conduction offset": {"bar": "missed, with a mean error in a change of 0.70 eV, against a bar of 0.35 and 1.42 for predicting no change", "least_change_taken_as_resolved": "0.95 eV"}}}, "known_limit": "Our DFT code often warns that a k-mesh, which is shifted off Γ, lacks the crystal's symmetry. For 107 bulk crystals with that warning, the HSE06 gaps were within 0.1 eV of VASP's. Its effect on the slabs is untested.", "warnings": ["The 4f electrons of Pr are held in the core, as for a trivalent atom, by pslibrary's PAW files with an added f projector that was set by agreement with VASP.", "In real Pr₂O₂Se, 4f levels can lie inside this gap, which may then be narrower, and neither code has them.", "Nothing tests how far the two crystals would react in time, or whether this interface could be grown. Other faces, endings or oxygen contents can give very different values."], "caution": "Some of these results are doubtful; see the notes after them.", "substrate": {"formula": "Al2TiO5", "space_group": "Cmcm", "lattice_lengths_A": [3.59, 9.327, 9.641], "face": "(010)", "cells_in_the_ending": 1, "outer_planes_before_relaxing": "O₂, Al₂ at 0.9 Å, TiO₂ at 1.3 Å, O₂ at 1.9 Å", "on_the_relaxed_bare_face": "each element's outermost atom lies at a depth of 0.0 Å for O, 1.0 Å for Ti and 1.1 Å for Al", "hse06_gap_eV": 4.72, "r2scan_rvv10_gap_without_spin_orbit_coupling_eV": 3.43, "spin_orbit_coupling_included": false, "bare_ionisation_energy_eV": 9.02, "bare_electron_affinity_eV": 4.3}, "film": {"formula": "Pr2O2Se", "space_group": "P-3m1", "lattice_lengths_A": [4.028, 4.028, 7.082], "face": "(0001)", "cells_in_the_ending": 1, "outer_planes_before_relaxing": "O, Pr at 0.6 Å, Se at 2.7 Å", "on_the_relaxed_bare_face": "each element's outermost atom lies at a depth of 0.0 Å for O, 0.6 Å for Pr and 2.6 Å for Se", "note": "The lattice lengths are the unstrained crystal's, and the bare levels the strained film's.", "hse06_gap_eV": 3.0, "r2scan_rvv10_gap_without_spin_orbit_coupling_eV": 2.47, "spin_orbit_coupling_included": true, "bare_ionisation_energy_eV": 4.88, "bare_electron_affinity_eV": 1.88}, "fit": "5 cells of Pr₂O₂Se(0001) on 2 of Al₂TiO₅(010), with [1-100] along [100], in 69.2 Å² and 203 atoms; the film is strained by +2.9% and −4.3% in the plane and +0.8% along its normal", "values": {"valence_offset_eV": 2.7, "conduction_offset_eV": 0.98, "work_of_separation_J_per_m2": 1.36, "shortest_distance_across_A": 1.78, "interface_dipole_eV": -1.43, "alignment": "staggered (type II), with the lower conduction edge in Al₂TiO₅ and the higher valence edge in Pr₂O₂Se"}, "standard_errors": {}, "definitions": {"valence_offset_eV": "The film's valence edge less the substrate's.", "conduction_offset_eV": "The film's conduction edge less the substrate's.", "work_of_separation_J_per_m2": "The energy to part the interface into two relaxed slabs, with the film still strained.", "shortest_distance_across_A": "The shortest distance between an atom of the substrate and one of the film.", "interface_dipole_eV": "How far joining raises the film's levels against the substrate's, from where a common vacuum level puts them."}, "search": ["the learned potential PET-MAD, with D3's dispersion, relaxed 32 placings, and has a work of separation of 1.54 J/m² for this one", "Al₂TiO₅ ends, before relaxing and in one cell of its face, in O₂, Al₂ at 0.9 Å, TiO₂ at 1.3 Å, O₂ at 1.9 Å", "Pr₂O₂Se ends, before relaxing and in one cell of its face, in O, Pr at 0.6 Å, Se at 2.7 Å", "the potential has no spin, and was given La in place of Pr"], "other_endings": [], "bonding": "shortest distance across 1.78 Å (O–Al, the film's atom first); contacts within 1.17 times their covalent radii and 0.7 Å of both atoms' shortest: O–Al 4.3 per nm² at 1.78–1.87 Å, Pr–O 10.1 per nm² at 2.45–2.99 Å", "structure": {"cell_A": [[-7.18, 0.0, 0.0], [-3.59, -9.641, 0.0], [0.0, 0.0, 53.76]], "symbols": "O O Al Al Ti O O O O O O Ti Al Al O O O O Al Al Ti O O O O O O Ti Al Al O O O O Al Al Ti O O O O O O Ti Al Al O O O O Al Al Ti O O O O O O Ti Al Al O O O O Al Al Ti O O O O O O Ti Al Al O O O O Al Al Ti O O O O O O Ti Al Al O O O O Al Al Ti O O O O O O Ti Al Al O O O O Al Al Ti O O O O O O Ti Al Al O O O Pr Se Pr O O Pr Se Pr O O Pr Se Pr O O Pr Se Pr O O Pr Se Pr O O Pr Se Pr O O Pr Se Pr O O Pr Se Pr O O Pr Se Pr O O Pr Se Pr O O Pr Se Pr O O Pr Se Pr O O Pr Se Pr O O Pr Se Pr O O Pr Se Pr O", "substrate_atoms": 128, "positions_from_the_learned_potential_A": [[-3.59, -5.79, 7.43], [-3.59, -8.67, 7.44], [-3.59, -0.43, 8.51], [-3.59, -4.38, 8.51], [-7.18, -7.23, 8.46], [-5.39, -4.12, 8.7], [-5.39, -0.69, 8.71], [-7.18, -2.41, 9.16], [-5.39, -7.23, 9.39], [-3.59, -5.44, 10.02], [-3.59, -9.02, 10.02], [-5.39, -2.41, 9.98], [-5.39, -8.99, 10.39], [-5.39, -5.47, 10.39], [-5.39, -3.71, 11.25], [-5.39, -1.11, 11.25], [-5.39, -5.96, 12.12], [-5.39, -8.5, 12.12], [-5.39, -0.54, 13.0], [-5.39, -4.28, 13.0], [-5.39, -7.23, 13.41], [-7.18, -4.18, 13.44], [-7.18, -0.64, 13.44], [-5.39, -2.41, 13.88], [-7.18, -7.23, 14.16], [-5.39, -5.46, 14.61], [-5.39, -9.0, 14.61], [-7.18, -2.41, 14.63], [-7.18, -9.1, 15.04], [-7.18, -5.36, 15.04], [-7.18, -3.69, 15.94], [-7.18, -1.13, 15.94], [-3.59, -5.95, 16.77], [-3.59, -8.51, 16.77], [-3.59, -0.54, 17.66], [-3.59, -4.28, 17.66], [-7.18, -7.23, 18.08], [-5.39, -4.18, 18.1], [-5.39, -0.64, 18.1], [-7.18, -2.41, 18.54], [-5.39, -7.23, 18.83], [-3.59, -5.46, 19.27], [-3.59, -9.0, 19.27], [-5.39, -2.41, 19.29], [-5.39, -9.1, 19.71], [-5.39, -5.36, 19.71], [-5.43, -3.69, 20.56], [-5.37, -1.14, 20.59], [-5.42, -5.9, 21.52], [-5.39, -8.51, 21.45], [-5.37, -0.63, 22.3], [-5.44, -4.15, 22.25], [-5.42, -7.24, 22.73], [-7.15, -4.21, 22.8], [-7.12, -0.6, 22.8], [-5.37, -2.42, 23.21], [-3.59, -7.17, 23.42], [-5.38, -5.69, 24.34], [-5.37, -9.06, 23.95], [-7.17, -2.37, 24.02], [-7.15, -9.16, 24.46], [-7.24, -5.39, 24.52], [-6.97, -3.69, 25.23], [-7.08, -1.06, 25.32], [-7.18, -5.79, 7.43], [-7.18, -8.67, 7.44], [-7.18, -0.43, 8.51], [-7.18, -4.38, 8.51], [-3.59, -7.23, 8.46], [-1.8, -4.12, 8.7], [-1.8, -0.69, 8.71], [-3.59, -2.41, 9.16], [-8.98, -7.23, 9.39], [-7.18, -5.44, 10.02], [-7.18, -9.02, 10.02], [-1.8, -2.41, 9.98], [-8.98, -8.99, 10.39], [-8.98, -5.47, 10.39], [-1.8, -3.71, 11.25], [-1.8, -1.11, 11.25], [-8.98, -5.96, 12.12], [-8.98, -8.5, 12.12], [-1.8, -0.54, 13.0], [-1.8, -4.28, 13.0], [-8.98, -7.23, 13.41], [-3.59, -4.18, 13.44], [-3.59, -0.64, 13.44], [-1.8, -2.41, 13.88], [-3.59, -7.23, 14.16], [-8.98, -5.46, 14.61], [-8.98, -9.0, 14.61], [-3.59, -2.41, 14.63], [-3.59, -9.1, 15.04], [-3.59, -5.36, 15.04], [-3.59, -3.69, 15.94], [-3.59, -1.13, 15.94], [-7.18, -5.95, 16.77], [-7.18, -8.51, 16.77], [-7.18, -0.54, 17.66], [-7.18, -4.28, 17.66], [-3.59, -7.23, 18.08], [-1.8, -4.18, 18.1], [-1.8, -0.64, 18.1], [-3.59, -2.41, 18.54], [-8.98, -7.23, 18.83], [-7.18, -5.46, 19.27], [-7.18, -9.0, 19.27], [-1.8, -2.41, 19.29], [-8.98, -9.1, 19.71], [-8.98, -5.36, 19.71], [-1.78, -3.69, 20.61], [-1.8, -1.13, 20.62], [-8.95, -5.96, 21.43], [-8.96, -8.57, 21.5], [-1.77, -0.54, 22.36], [-1.75, -4.29, 22.31], [-8.94, -7.24, 22.73], [-3.66, -4.22, 22.66], [-3.62, -0.61, 22.84], [-1.78, -2.4, 23.23], [-7.18, -7.21, 23.48], [-8.99, -5.46, 23.9], [-8.96, -8.82, 24.26], [-3.55, -2.44, 24.02], [-3.6, -9.02, 24.48], [-3.62, -5.35, 24.11], [-3.36, -3.86, 25.12], [-3.63, -1.25, 25.37], [-2.1, -4.4, 46.33], [-8.07, -6.32, 45.75], [-6.86, -4.4, 43.65], [-2.05, -4.4, 41.55], [-7.99, -6.33, 40.93], [-2.09, -4.4, 39.15], [-8.03, -6.33, 38.53], [-6.83, -4.4, 36.47], [-2.05, -4.4, 34.42], [-7.99, -6.33, 33.79], [-2.09, -4.4, 32.01], [-8.02, -6.34, 31.36], [-6.87, -4.49, 29.36], [-2.21, -4.34, 27.26], [-7.78, -6.0, 26.22], [-5.69, -6.33, 46.33], [-4.48, -8.25, 45.75], [-3.27, -6.32, 43.65], [-5.64, -6.33, 41.55], [-4.4, -8.26, 40.93], [-5.68, -6.33, 39.15], [-4.44, -8.26, 38.53], [-3.24, -6.33, 36.47], [-5.64, -6.33, 34.42], [-4.4, -8.26, 33.79], [-5.68, -6.33, 32.01], [-4.42, -8.26, 31.35], [-3.14, -6.43, 29.26], [-5.53, -6.52, 27.07], [-3.85, -8.14, 26.1], [-2.1, -0.54, 46.33], [-8.07, -2.46, 45.75], [-6.86, -0.54, 43.65], [-2.05, -0.54, 41.55], [-7.99, -2.47, 40.93], [-2.09, -0.54, 39.15], [-8.03, -2.47, 38.53], [-6.83, -0.54, 36.47], [-2.05, -0.54, 34.42], [-7.99, -2.47, 33.79], [-2.09, -0.54, 32.01], [-8.03, -2.47, 31.32], [-6.67, -0.43, 29.19], [-1.77, -0.49, 27.14], [-1.03, -2.53, 27.24], [-9.28, -8.25, 46.33], [-4.48, -0.54, 45.75], [-6.86, -8.25, 43.65], [-9.23, -8.25, 41.55], [-4.4, -0.54, 40.93], [-9.27, -8.26, 39.15], [-4.44, -0.54, 38.53], [-6.83, -8.26, 36.47], [-9.23, -8.25, 34.42], [-4.4, -0.54, 33.79], [-9.27, -8.26, 32.01], [-4.44, -0.53, 31.35], [-6.74, -8.27, 29.3], [-8.89, -8.02, 27.02], [-6.86, -8.51, 26.11], [-5.69, -2.47, 46.33], [-4.48, -4.39, 45.75], [-3.27, -2.47, 43.65], [-5.64, -2.47, 41.55], [-4.4, -4.4, 40.93], [-5.68, -2.47, 39.15], [-4.44, -4.4, 38.53], [-3.24, -2.47, 36.47], [-5.64, -2.47, 34.42], [-4.4, -4.4, 33.79], [-5.68, -2.47, 32.01], [-4.45, -4.4, 31.32], [-3.34, -2.37, 29.29], [-5.86, -2.69, 27.2], [-4.63, -4.55, 27.13]], "relaxed_positions_A": [[-3.59, -5.79, 7.43], [-3.59, -8.67, 7.44], [-3.59, -0.43, 8.51], [-3.59, -4.38, 8.51], [-7.18, -7.23, 8.46], [-5.39, -4.12, 8.7], [-5.39, -0.69, 8.71], [-7.18, -2.41, 9.16], [-5.39, -7.23, 9.39], [-3.59, -5.44, 10.02], [-3.59, -9.02, 10.02], [-5.39, -2.41, 9.98], [-5.39, -8.99, 10.39], [-5.39, -5.47, 10.39], [-5.39, -3.71, 11.25], [-5.39, -1.11, 11.25], [-5.39, -5.96, 12.12], [-5.39, -8.5, 12.12], [-5.39, -0.54, 13.0], [-5.39, -4.28, 13.0], [-5.39, -7.23, 13.41], [-7.18, -4.18, 13.44], [-7.18, -0.64, 13.44], [-5.39, -2.41, 13.88], [-7.18, -7.23, 14.16], [-5.39, -5.46, 14.61], [-5.39, -9.0, 14.61], [-7.18, -2.41, 14.63], [-7.18, -9.1, 15.04], [-7.18, -5.36, 15.04], [-7.18, -3.69, 15.94], [-7.18, -1.13, 15.94], [-3.59, -5.95, 16.77], [-3.59, -8.51, 16.77], [-3.59, -0.54, 17.66], [-3.59, -4.28, 17.66], [-7.18, -7.23, 18.08], [-5.39, -4.18, 18.1], [-5.39, -0.64, 18.1], [-7.18, -2.41, 18.54], [-5.39, -7.23, 18.83], [-3.59, -5.46, 19.27], [-3.59, -9.0, 19.27], [-5.39, -2.41, 19.29], [-5.39, -9.1, 19.71], [-5.39, -5.36, 19.71], [-5.42, -3.69, 20.56], [-5.36, -1.14, 20.59], [-5.43, -5.91, 21.49], [-5.39, -8.51, 21.44], [-5.37, -0.61, 22.31], [-5.44, -4.17, 22.26], [-5.42, -7.24, 22.75], [-7.16, -4.2, 22.77], [-7.12, -0.61, 22.77], [-5.36, -2.42, 23.19], [-3.59, -7.17, 23.43], [-5.4, -5.68, 24.26], [-5.36, -9.06, 23.94], [-7.16, -2.36, 24.0], [-7.15, -9.16, 24.47], [-7.25, -5.37, 24.55], [-6.92, -3.68, 25.2], [-7.07, -1.04, 25.31], [-7.18, -5.79, 7.43], [-7.18, -8.67, 7.44], [-7.18, -0.43, 8.51], [-7.18, -4.38, 8.51], [-3.59, -7.23, 8.46], [-1.8, -4.12, 8.7], [-1.8, -0.69, 8.71], [-3.59, -2.41, 9.16], [-8.98, -7.23, 9.39], [-7.18, -5.44, 10.02], [-7.18, -9.02, 10.02], [-1.8, -2.41, 9.98], [-8.98, -8.99, 10.39], [-8.98, -5.47, 10.39], [-1.8, -3.71, 11.25], [-1.8, -1.11, 11.25], [-8.98, -5.96, 12.12], [-8.98, -8.5, 12.12], [-1.8, -0.54, 13.0], [-1.8, -4.28, 13.0], [-8.98, -7.23, 13.41], [-3.59, -4.18, 13.44], [-3.59, -0.64, 13.44], [-1.8, -2.41, 13.88], [-3.59, -7.23, 14.16], [-8.98, -5.46, 14.61], [-8.98, -9.0, 14.61], [-3.59, -2.41, 14.63], [-3.59, -9.1, 15.04], [-3.59, -5.36, 15.04], [-3.59, -3.69, 15.94], [-3.59, -1.13, 15.94], [-7.18, -5.95, 16.77], [-7.18, -8.51, 16.77], [-7.18, -0.54, 17.66], [-7.18, -4.28, 17.66], [-3.59, -7.23, 18.08], [-1.8, -4.18, 18.1], [-1.8, -0.64, 18.1], [-3.59, -2.41, 18.54], [-8.98, -7.23, 18.83], [-7.18, -5.46, 19.27], [-7.18, -9.0, 19.27], [-1.8, -2.41, 19.29], [-8.98, -9.1, 19.71], [-8.98, -5.36, 19.71], [-1.79, -3.69, 20.6], [-1.8, -1.13, 20.61], [-8.95, -5.97, 21.42], [-8.96, -8.56, 21.47], [-1.77, -0.53, 22.36], [-1.76, -4.29, 22.31], [-8.94, -7.25, 22.74], [-3.65, -4.24, 22.65], [-3.61, -0.6, 22.83], [-1.78, -2.39, 23.2], [-7.18, -7.24, 23.48], [-8.98, -5.47, 23.88], [-8.97, -8.82, 24.21], [-3.55, -2.43, 24.02], [-3.6, -9.01, 24.51], [-3.62, -5.34, 24.12], [-3.29, -3.84, 25.1], [-3.64, -1.24, 25.36], [-2.09, -4.41, 46.23], [-8.07, -6.33, 45.65], [-6.85, -4.41, 43.55], [-2.05, -4.41, 41.45], [-7.99, -6.34, 40.83], [-2.09, -4.41, 39.05], [-8.02, -6.34, 38.43], [-6.83, -4.41, 36.37], [-2.05, -4.41, 34.31], [-7.99, -6.34, 33.69], [-2.09, -4.41, 31.91], [-8.02, -6.35, 31.3], [-6.87, -4.51, 29.3], [-2.24, -4.35, 27.27], [-7.81, -5.98, 26.22], [-5.68, -6.34, 46.23], [-4.48, -8.26, 45.65], [-3.26, -6.34, 43.55], [-5.64, -6.34, 41.45], [-4.4, -8.27, 40.83], [-5.68, -6.34, 39.05], [-4.43, -8.27, 38.43], [-3.24, -6.34, 36.37], [-5.64, -6.34, 34.31], [-4.4, -8.27, 33.69], [-5.68, -6.34, 31.91], [-4.42, -8.27, 31.3], [-3.16, -6.43, 29.23], [-5.56, -6.55, 27.12], [-3.86, -8.14, 26.12], [-2.09, -0.55, 46.23], [-8.07, -2.48, 45.65], [-6.85, -0.55, 43.55], [-2.05, -0.55, 41.45], [-7.99, -2.48, 40.83], [-2.09, -0.56, 39.05], [-8.02, -2.48, 38.43], [-6.83, -0.56, 36.37], [-2.05, -0.55, 34.31], [-7.99, -2.48, 33.69], [-2.09, -0.56, 31.91], [-8.03, -2.49, 31.26], [-6.67, -0.44, 29.13], [-1.77, -0.49, 27.15], [-1.03, -2.54, 27.15], [-9.27, -8.27, 46.23], [-4.48, -0.55, 45.65], [-6.85, -8.27, 43.55], [-9.23, -8.27, 41.45], [-4.4, -0.56, 40.83], [-9.27, -8.27, 39.05], [-4.43, -0.56, 38.43], [-6.83, -8.27, 36.37], [-9.23, -8.27, 34.31], [-4.4, -0.56, 33.69], [-9.27, -8.27, 31.91], [-4.43, -0.55, 31.3], [-6.75, -8.29, 29.27], [-8.89, -8.05, 27.08], [-6.87, -8.51, 26.11], [-5.68, -2.48, 46.23], [-4.48, -4.41, 45.65], [-3.26, -2.48, 43.55], [-5.64, -2.48, 41.45], [-4.4, -4.41, 40.83], [-5.68, -2.48, 39.05], [-4.43, -4.41, 38.43], [-3.24, -2.48, 36.37], [-5.64, -2.48, 34.31], [-4.4, -4.41, 33.69], [-5.68, -2.48, 31.91], [-4.44, -4.41, 31.27], [-3.36, -2.37, 29.22], [-5.89, -2.71, 27.19], [-4.61, -4.59, 27.01]], "largest_force_eV_per_A": 0.026}, "notes_on_the_results": {"warnings": ["The joined cell has rearranged, moving an atom of O in Pr₂O₂Se by 2.1 Å, and another search could end elsewhere."]}, "run_times": ["structure search with the learned potential PET-MAD and D3 (203 atoms): 760 s on 16 vCPUs (AMD EPYC).", "r²SCAN+rVV10 potentials and edges of a bulk crystal in our DFT code, 2 runs (5 to 16 atoms): 7 s each on 16 vCPUs (AMD EPYC).", "HSE06 band edges of a bulk crystal in our DFT code (16 atoms): 11 s on 16 vCPUs (AMD EPYC).", "HSE06 band edges of a bulk crystal in our DFT code (5 atoms): 22 s on 16 vCPUs (AMD EPYC).", "r²SCAN+rVV10 relaxation of a slab in our DFT code, 3 runs (75 to 203 atoms): 122 to 856 s each on 16 vCPUs (AMD EPYC).", "r²SCAN+rVV10 single point of a slab in our DFT code, 3 runs (75 to 203 atoms): 50 to 264 s each on 16 vCPUs (AMD EPYC)."]}